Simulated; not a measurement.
{"property": "binding of a point defect to a dislocation", "host": "Nb", "host_structure": "bcc", "dislocation": "1/2⟨111⟩ 71° mixed dislocation", "burgers_vector": "1/2⟨111⟩, 2.83 Å long", "line": "⟨111⟩", "glide_plane": "{110}", "defect": "W in place of Nb", "series": ["Substitutes for Nb, and its vacancy, at the 1/2⟨111⟩ 71° mixed dislocation in Nb, by defect", "W in place of Nb at the dislocations of Nb, by dislocation", "Substitutional W at the 1/2⟨111⟩ 71° mixed dislocation in bcc elements, by host"], "definition": "The defect's energy in the perfect crystal less that at its best place found at the core, each over the same cell without it, so that a positive value means attraction. The defect is defined by the atoms added and removed, and may take any shape.", "cell": "A periodic cell of 414 atoms, 8.5 Å long along the line, has two straight dislocations of opposite sign. Each lies 19 Å from the nearest other, and the cell was strained to cancel its mean normal stresses across the line, which leaves shear stresses of up to 0.2 GPa. One dislocation takes the defect.", "method": "Plane-wave PAW DFT in our DFT code, at 0 K, with no vibrations or spin–orbit coupling. Every run has a cutoff of 330 eV (the middle of its fade, and below the program's default for many elements) and Gaussian smearing of 0.25 eV. PBEsol relaxed the structures, at its own lattice. The values in r²SCAN and RPBE are single points on those, scaled to each one's own volume. Each supercell's energy follows our DFT code's search for lower electronic states, magnetic ones included. The reference is a perfect supercell of 216 atoms with the same length along the line. Forces are under 0.02 eV/Å, with the atoms over 11 Å across the line from the defect held, on a 1×1×2 k-mesh that is shifted by a quarter step. Half-shifted meshes of 2×2×7 and 3×3×7 in the two cells, run from the same moments with no new search, change PBEsol's binding by +0.02 eV, which is added to each method's value. They also decide between places within 0.08 eV.", "search": "At the core the learned potential PET-MAD made 32 relaxations, from unlike sites and from random leaps. DFT relaxed 5 structures: the lowest of those and some sites picked for their strain or bonding. The perfect crystal was searched likewise, with 1 in DFT.", "known_errors": "This kind of calculation narrowly missed its check against measurements. r²SCAN gave 9 of 13 bindings within a factor of 1.5 (median error 18%), while H in Al, N in Fe, O in Ta and Ag in Al were 36 to 70% too weak. Differences between like cases had 13 of 16 signs right, but a median error of 53%, where 50% was allowed. That covers only the hosts Al, Fe, Ni, Cu, Ag, Ta and W. In a test with embedded-atom potentials, this cell bound a vacancy 14% more strongly in W and 15% more strongly in Fe than a cell over twice as wide. In 5 DFT repeats, a line at least half as long again changed the binding by 0.015 eV (3%) on average. In 11 random cases, a search twice as wide and from another seed changed none by over 0.03 eV (3%). On nine bindings in Al, Cu, Mo and W, eight of them in smaller cells, r²SCAN in VASP differed by 0.012 eV (2%) on average, and by at most 0.035 eV (9%). On 27 in Al, Nb and Ta it differed by 0.029 eV (4%) on average, and most for Fe, whose moments differed too: by 0.12 eV (14%) in Ta, and by 0.23 eV in Nb, where our DFT code found no binding. In 58 tests of r²SCAN, PBEsol and RPBE on small cells, these settings gave forces within 0.5% of those at 600 eV with the default cores.", "doubts": ["Some of these results are doubtful; see the notes after them."], "binding_energy_eV": {"PBEsol": -0.01, "r²SCAN": 0.0, "RPBE": 0.0}, "agreement": "At least one is within 0.03 eV of zero, so the sign is unsure. They span 0.01 eV, or 300% of their mean size.", "by_place": {"about": "PBEsol's binding at each unlike place that it relaxed, on the relaxations' mesh, plus the finer meshes' change of the best place's binding. So the other rows can be 0.1 eV off.", "columns": ["x from the core's middle (Å)", "y", "the clean site's volume (% over the crystal's)", "nearest atoms", "binding (eV)"], "rows": [[1.3, -5.4, -1.7, "14 Nb at 2.71–3.28 Å", -0.01], [14.1, 0.1, -0.1, "14 Nb at 2.79–3.28 Å", -0.01, "between the dislocations"], [0.0, -3.0, -3.2, "14 Nb at 2.70–3.27 Å", -0.02], [1.2, -0.7, -4.1, "10 Nb at 2.55–3.14 Å", -0.05], [1.6, 1.9, 10.0, "12 Nb at 2.72–3.36 Å", -0.4]]}, "structures_in_PBEsol": {"about": "Of the main states. Atoms are given in Å from the guest, with z along the line, and at the core y normal to {110}. The crystal's nearest neighbours are 2.83 Å apart. A Löwdin charge depends on its basis, and suits only a comparison of the two places.", "clean_core": {"atoms_unlike_the_crystal's_by_common_neighbour_analysis_in_2.83_ang_of_line": {"other": 4}}, "at_the_core": {"ang_from_the_core's_middle": 5.5, "side": "the extra half-plane's (compressed)", "clean_site's_Voronoi_volume_percent_over_the_crystal's": -1.7, "nearest_atoms": "14 Nb at 2.71–3.28 Å", "ang_off_its_site": 0.01, "host_atoms_that_moved_over_0.3_bonds": 0, "Lowdin_charge_e": 0.13, "moment_added_to_the_cell_muB": 0.0, "atoms": ["W 0.00 0.00 0.00", "Nb 2.55 0.14 0.89", "Nb -2.57 -0.02 -0.91", "Nb -1.29 2.27 0.94", "Nb 1.30 -2.28 -0.93", "Nb 0.00 0.00 -2.81", "Nb 0.00 0.00 2.81", "Nb -1.27 -2.35 0.95", "Nb 1.26 2.40 -1.00", "Nb 2.57 0.14 -1.93", "Nb -2.59 -0.02 1.91", "Nb -1.30 2.28 -1.88", "Nb 1.30 -2.30 1.89", "Nb 1.27 2.41 1.82", "Nb -1.28 -2.37 -1.87"]}, "in_the_perfect_crystal": {"nearest_atoms": "14 Nb at 2.80–3.27 Å", "ang_off_its_site": 0.0, "host_atoms_that_moved_over_0.3_bonds": 0, "Lowdin_charge_e": 0.12, "moment_added_to_the_cell_muB": 0.0, "atoms": ["W 0.00 0.00 0.00", "Nb 1.32 2.28 -0.93", "Nb -1.32 -2.28 0.94", "Nb -1.32 2.29 0.94", "Nb -2.64 0.00 -0.93", "Nb 2.64 0.00 0.94", "Nb 1.32 -2.29 -0.94", "Nb 0.00 0.00 -2.80", "Nb 0.00 0.00 2.80", "Nb -1.33 -2.31 -1.89", "Nb 1.33 -2.31 1.89", "Nb 1.33 2.31 1.89", "Nb -1.33 2.31 -1.89", "Nb -2.66 0.00 1.89", "Nb 2.67 0.00 -1.89"]}}, "notes_on_the_results": {"doubts": ["The defect is hardly bound or is repelled, so the value is only that of the best place tried, 6 Å from the core's middle, and would tend to zero farther out."]}, "run_times": ["PBEsol relaxation of the host alone in the dipole's cell, with a search for lower electronic states, in our DFT code (414 atoms): 89 s on one H100.", "a search of a defect's sites and shapes, with the learned potential PET-MAD, 2 runs (216 to 414 atoms): 64 to 79 s each on 16 vCPUs (Intel Xeon).", "PBEsol relaxation of the defect in the dipole's cell, with a search for lower electronic states, in our DFT code, 5 runs (414 atoms): 82 to 90 s each on one H100.", "PBEsol single point of the host alone in the dipole's cell, on a finer mesh, in our DFT code (414 atoms): 35 s on one H100.", "PBEsol single point of the defect in the dipole's cell, on a finer mesh, in our DFT code, 3 runs (414 atoms): 30 to 33 s each on one H100.", "r²SCAN single point of the defect in the dipole's cell, with a search for lower electronic states, in our DFT code (414 atoms): 130 s on one H100.", "r²SCAN single point of the host alone in the dipole's cell, with a search for lower electronic states, in our DFT code (414 atoms): 125 s on one H100.", "RPBE single point of the defect in the dipole's cell, with a search for lower electronic states, in our DFT code (414 atoms): 70 s on one H100.", "RPBE single point of the host alone in the dipole's cell, with a search for lower electronic states, in our DFT code (414 atoms): 71 s on one H100.", "PBEsol relaxation of the host alone in the perfect supercell, with a search for lower electronic states, in our DFT code (216 atoms): 707 s on 16 vCPUs (AMD EPYC).", "PBEsol relaxation of the defect in the perfect supercell, with a search for lower electronic states, in our DFT code (216 atoms): 28 s on one H100.", "PBEsol single point of the host alone in the perfect supercell, on a finer mesh, in our DFT code (216 atoms): 22 s on one H200.", "PBEsol single point of the defect in the perfect supercell, on a finer mesh, in our DFT code (216 atoms): 20 s on one H100.", "r²SCAN single point of the defect in the perfect supercell, with a search for lower electronic states, in our DFT code (216 atoms): 41 s on one H100.", "r²SCAN single point of the host alone in the perfect supercell, with a search for lower electronic states, in our DFT code (216 atoms): 1,597 s on 16 vCPUs (AMD EPYC).", "RPBE single point of the defect in the perfect supercell, with a search for lower electronic states, in our DFT code (216 atoms): 25 s on one H100.", "RPBE single point of the host alone in the perfect supercell, with a search for lower electronic states, in our DFT code (216 atoms): 891 s on 16 vCPUs (AMD EPYC)."]}